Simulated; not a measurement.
{"material": "P2₁/m ZrSe₃(001) on P-3m1 MgBr₂(0001)", "family": "junctions of semiconductors and insulators", "design": {"substrate": "MgBr2", "film": "ZrSe3", "fit": 1}, "method": "One abrupt interface between two stoichiometric slabs in vacuum, at 0 K, with the film strained to the substrate. Indices are on the axes of each space group's standard setting. Each crystal was relaxed beforehand in r²SCAN+rVV10 in VASP. The learned potential PET-MAD ranked its faces and endings, and with D3 chose the arrangement, and but for magnetic metals and some other magnets set the film's thinning and inner displacements and each slab's far face, which DFT holds as they are. r²SCAN+rVV10 in our DFT code (PAW, 480 eV, dipole correction) relaxed up to 6 Å on each side of the interface, and the same atoms of each slab alone, for up to three pairs of endings. The values are those of the pair with the highest work of separation less the cost of its two cuts, which is the potential's less what the bare slabs gain in DFT. Band edges are those of the unstrained bulk crystals in HSE06, plus any spin–orbit shift from r²SCAN in VASP, lined up by the atoms' potentials in each slab's middle, and followed to the interface along any field there.", "check_against_measurements": {"summary": "The valence offsets were compared with published measurements on 103 pairs, whatever face was measured, and the conduction offsets on 40, many of them derived from measured gaps. They were 0.91 and 0.93 eV off (root mean square). Half of the valence offsets were within 0.38 eV, but 19 missed by over 1 eV, and the worst by 3.9 eV. Sorted afterwards, those with a face that is said to be made neutral by a partly filled plane, or with a warning of a field, did no better than predicting no change, and those with a gap of over 6 eV were about 1.2 eV off. The work and the dipole are unchecked. About a fifth of the library was added after this comparison: most of its magnets, ordered alloys and semimetals, every crystal of over 24 atoms, and those with Pr, Nd or a noble gas.", "properties": {"valence offset": {"bar": "missed, with a mean error in a change of 0.92 eV, against a bar of 0.35 and 1.76 for predicting no change", "least_change_taken_as_resolved": "0.95 eV"}, "conduction offset": {"bar": "missed, with a mean error in a change of 0.70 eV, against a bar of 0.35 and 1.42 for predicting no change", "least_change_taken_as_resolved": "0.95 eV"}}}, "warnings": ["Nothing tests how far the two crystals would react in time, or whether this interface could be grown. Other faces, endings or oxygen contents can give very different values."], "substrate": {"formula": "MgBr2", "space_group": "P-3m1", "lattice_lengths_A": [3.824, 3.824, 6.25], "face": "(0001)", "cells_in_the_ending": 1, "outer_planes_before_relaxing": "Br, Mg at 1.5 Å, Br at 3.0 Å", "on_the_relaxed_bare_face": "each element's outermost atom lies at a depth of 0.0 Å for Br and 1.5 Å for Mg", "hse06_gap_eV": 5.46, "r2scan_rvv10_gap_without_spin_orbit_coupling_eV": 5.14, "spin_orbit_coupling_included": true, "bare_ionisation_energy_eV": 7.86, "bare_electron_affinity_eV": 2.4}, "film": {"formula": "ZrSe3", "space_group": "P2_1/m", "lattice_lengths_A": [5.418, 3.761, 9.544], "face": "(001)", "cells_in_the_ending": 1, "outer_planes_before_relaxing": "Se₂, Zr at 1.7 Å, Se at 2.6 Å", "on_the_relaxed_bare_face": "each element's outermost atom lies at a depth of 0.0 Å for Se and 1.6 Å for Zr", "note": "The lattice lengths are the unstrained crystal's, and the bare levels the strained film's.", "hse06_gap_eV": 0.95, "r2scan_rvv10_gap_without_spin_orbit_coupling_eV": 0.56, "spin_orbit_coupling_included": true, "bare_ionisation_energy_eV": 5.77, "bare_electron_affinity_eV": 4.82}, "fit": "6 cells of ZrSe₃(001) on 10 of MgBr₂(0001), with [1-10] along [1-100], in 126.6 Å² and 234 atoms; the film is strained by +3.4% and +0.2% in the plane and −0.8% along its normal", "values": {"valence_offset_eV": 2.12, "conduction_offset_eV": -2.39, "work_of_separation_J_per_m2": 0.21, "shortest_distance_across_A": 3.68, "interface_dipole_eV": 0.03, "alignment": "straddling (type I), with the lower conduction edge in ZrSe₃ and the higher valence edge in ZrSe₃"}, "standard_errors": {}, "definitions": {"valence_offset_eV": "The film's valence edge less the substrate's.", "conduction_offset_eV": "The film's conduction edge less the substrate's.", "work_of_separation_J_per_m2": "The energy to part the interface into two relaxed slabs, with the film still strained.", "shortest_distance_across_A": "The shortest distance between an atom of the substrate and one of the film.", "interface_dipole_eV": "How far joining raises the film's levels against the substrate's, from where a common vacuum level puts them."}, "search": ["the learned potential PET-MAD, with D3's dispersion, relaxed 32 placings, and has a work of separation of 0.20 J/m² for this one", "MgBr₂ ends, before relaxing and in one cell of its face, in Br, Mg at 1.5 Å, Br at 3.0 Å", "ZrSe₃ ends, before relaxing and in one cell of its face, in Se₂, Zr at 1.7 Å, Se at 2.6 Å"], "other_endings": [], "bonding": "shortest distance across 3.68 Å (Se–Br, the film's atom first); contacts within 1.17 times their covalent radii and 0.7 Å of both atoms' shortest: none", "structure": {"cell_A": [[0.0, 6.623, 0.0], [-19.118, 0.0, 0.0], [0.0, 0.0, 57.6]], "symbols": "Br Mg Br Br Mg Br Br Mg Br Br Mg Br Br Mg Br Br Mg Br Br Mg Br Br Mg Br Br Mg Br Br Mg Br Br Mg Br Br Mg Br Br Mg Br Br Mg Br Br Mg Br Br Mg Br Br Mg Br Br Mg Br Br Mg Br Br Mg Br Br Mg Br Br Mg Br Br Mg Br Br Mg Br Br Mg Br Br Mg Br Br Mg Br Br Mg Br Br Mg Br Br Mg Br Se Se Zr Se Se Zr Se Se Se Se Zr Se Se Zr Se Se Se Se Zr Se Se Zr Se Se Se Se Zr Se Se Zr Se Se Se Se Zr Se Se Zr Se Se Se Se Zr Se Se Zr Se Se Se Se Zr Se Se Zr Se Se Se Se Zr Se Se Zr Se Se Se Se Zr Se Se Zr Se Se Se Se Zr Se Se Zr Se Se Se Se Zr Se Se Zr Se Se Se Se Zr Se Se Zr Se Se Se Se Zr Se Se Zr Se Se Se Se Zr Se Se Zr Se Se Se Se Zr Se Se Zr Se Se Se Se Zr Se Se Zr Se Se Se Se Zr Se Se Zr Se Se Se Se Zr Se Se Zr Se Se", "substrate_atoms": 90, "positions_from_the_learned_potential_A": [[-13.38, 1.1, 6.8], [-15.29, 0.0, 8.3], [-15.29, 2.21, 9.79], [-13.38, 1.1, 13.05], [-15.29, 0.0, 14.55], [-15.29, 2.21, 16.05], [-13.4, 1.12, 19.4], [-15.3, 6.62, 20.92], [-15.3, 2.21, 22.43], [-15.29, 4.42, 6.8], [-17.21, 3.31, 8.3], [-17.2, 5.52, 9.79], [-15.29, 4.42, 13.05], [-17.21, 3.31, 14.55], [-17.21, 5.52, 16.05], [-15.29, 4.41, 19.43], [-17.21, 3.3, 20.9], [-17.24, 5.5, 22.4], [-9.56, 1.1, 6.8], [-11.47, 0.0, 8.3], [-11.47, 2.21, 9.79], [-9.56, 1.1, 13.05], [-11.47, 6.62, 14.55], [-11.47, 2.21, 16.05], [-9.59, 1.11, 19.28], [-11.47, 0.02, 20.84], [-11.41, 2.22, 22.35], [-11.47, 4.42, 6.8], [-13.38, 3.31, 8.3], [-13.38, 5.52, 9.79], [-11.47, 4.42, 13.05], [-13.38, 3.31, 14.55], [-13.38, 5.52, 16.05], [-11.51, 4.43, 19.35], [-13.38, 3.32, 20.91], [-13.35, 5.54, 22.41], [-5.73, 1.1, 6.8], [-7.65, 0.0, 8.3], [-7.64, 2.21, 9.79], [-5.74, 1.1, 13.05], [-7.65, 0.0, 14.55], [-7.65, 2.21, 16.05], [-5.74, 1.1, 19.22], [-7.64, 0.01, 20.72], [-7.62, 2.22, 22.22], [-7.65, 4.42, 6.8], [-9.56, 3.31, 8.3], [-9.56, 5.52, 9.79], [-7.65, 4.42, 13.05], [-9.56, 3.31, 14.55], [-9.56, 5.52, 16.05], [-7.67, 4.42, 19.24], [-9.56, 3.32, 20.77], [-9.51, 5.54, 22.27], [-1.91, 1.1, 6.8], [-3.82, 0.0, 8.3], [-3.82, 2.21, 9.79], [-1.91, 1.1, 13.05], [-3.82, 0.0, 14.55], [-3.82, 2.21, 16.05], [-1.88, 1.09, 19.28], [-3.83, 6.61, 20.71], [-3.85, 2.19, 22.21], [-3.82, 4.42, 6.8], [-5.74, 3.31, 8.3], [-5.73, 5.52, 9.79], [-3.82, 4.42, 13.05], [-5.74, 3.31, 14.55], [-5.74, 5.52, 16.05], [-3.8, 4.4, 19.23], [-5.74, 3.32, 20.7], [-5.73, 5.51, 22.21], [-17.2, 1.1, 6.8], [-19.12, 0.0, 8.3], [-19.12, 2.21, 9.79], [-17.21, 1.1, 13.05], [0.0, 0.0, 14.55], [-0.0, 2.21, 16.05], [-17.19, 1.1, 19.4], [-0.01, 6.61, 20.84], [-0.06, 2.19, 22.35], [-19.12, 4.42, 6.8], [-1.91, 3.31, 8.3], [-1.91, 5.52, 9.79], [-0.0, 4.42, 13.05], [-1.91, 3.31, 14.55], [-1.91, 5.52, 16.05], [-19.08, 4.4, 19.34], [-1.91, 3.29, 20.76], [-1.96, 5.49, 22.26], [-15.77, 2.89, 50.8], [-17.66, 5.37, 50.77], [-0.79, 5.24, 49.18], [-18.31, 3.03, 48.19], [-18.31, 6.35, 47.22], [-16.71, 4.14, 46.24], [-18.95, 4.04, 44.66], [-17.7, 2.06, 44.6], [-18.2, 6.31, 41.42], [-16.94, 4.33, 41.36], [-0.06, 4.24, 39.78], [-17.58, 2.03, 38.8], [-17.59, 5.34, 37.82], [-15.99, 3.13, 36.84], [-18.22, 3.04, 35.27], [-1.04, 5.47, 35.2], [-17.48, 5.31, 32.03], [-16.22, 3.33, 31.97], [-18.45, 3.23, 30.39], [-0.92, 5.44, 29.41], [-16.86, 4.34, 28.44], [-18.44, 6.54, 27.45], [-17.52, 1.99, 25.85], [-0.27, 4.49, 25.83], [-18.96, 0.69, 50.8], [-1.73, 3.16, 50.77], [-3.98, 3.04, 49.18], [-2.38, 0.83, 48.19], [-2.38, 4.14, 47.22], [-0.78, 1.93, 46.24], [-3.02, 1.84, 44.66], [-1.77, 6.47, 44.6], [-2.27, 4.1, 41.42], [-1.01, 2.12, 41.36], [-3.25, 2.03, 39.78], [-1.65, 6.44, 38.8], [-1.65, 3.14, 37.82], [-0.06, 0.92, 36.84], [-2.29, 0.83, 35.27], [-4.23, 3.26, 35.2], [-1.55, 3.1, 32.03], [-0.29, 1.12, 31.97], [-2.52, 1.02, 30.39], [-4.11, 3.23, 29.41], [-0.92, 2.13, 28.44], [-2.52, 4.34, 27.45], [-1.58, 6.42, 25.87], [-3.44, 2.27, 25.88], [-6.21, 2.89, 50.8], [-8.1, 5.37, 50.77], [-10.35, 5.24, 49.18], [-8.75, 3.03, 48.19], [-8.75, 6.35, 47.22], [-7.15, 4.14, 46.24], [-9.39, 4.04, 44.66], [-8.14, 2.06, 44.6], [-8.65, 6.31, 41.42], [-7.38, 4.33, 41.36], [-9.62, 4.24, 39.78], [-8.02, 2.03, 38.8], [-8.03, 5.34, 37.82], [-6.43, 3.13, 36.84], [-8.66, 3.04, 35.27], [-10.6, 5.47, 35.2], [-7.92, 5.31, 32.03], [-6.66, 3.33, 31.97], [-8.89, 3.23, 30.39], [-10.49, 5.43, 29.41], [-7.3, 4.34, 28.44], [-8.89, 6.53, 27.45], [-7.98, 2.0, 25.9], [-9.84, 4.46, 25.85], [-3.03, 5.1, 50.8], [-4.91, 0.95, 50.77], [-7.16, 0.83, 49.18], [-5.56, 5.24, 48.19], [-5.57, 1.93, 47.22], [-3.97, 6.35, 46.24], [-6.2, 6.25, 44.66], [-4.95, 4.27, 44.6], [-5.46, 1.9, 41.42], [-4.2, 6.54, 41.36], [-6.43, 6.45, 39.78], [-4.84, 4.23, 38.8], [-4.84, 0.93, 37.82], [-3.24, 5.34, 36.84], [-5.48, 5.25, 35.27], [-7.41, 1.05, 35.2], [-4.73, 0.89, 32.03], [-3.47, 5.53, 31.97], [-5.71, 5.44, 30.39], [-7.3, 1.02, 29.41], [-4.11, 6.54, 28.44], [-5.71, 2.13, 27.45], [-4.77, 4.19, 25.84], [-6.65, 0.08, 25.82], [-9.4, 0.69, 50.8], [-11.28, 3.16, 50.77], [-13.54, 3.04, 49.18], [-11.94, 0.83, 48.19], [-11.94, 4.14, 47.22], [-10.34, 1.93, 46.24], [-12.58, 1.84, 44.66], [-11.33, 6.47, 44.6], [-11.83, 4.1, 41.42], [-10.57, 2.12, 41.36], [-12.81, 2.03, 39.78], [-11.21, 6.44, 38.8], [-11.21, 3.14, 37.82], [-9.62, 0.92, 36.84], [-11.85, 0.83, 35.27], [-13.79, 3.26, 35.2], [-11.11, 3.1, 32.03], [-9.85, 1.12, 31.97], [-12.08, 1.02, 30.39], [-13.67, 3.23, 29.41], [-10.49, 2.12, 28.44], [-12.09, 4.33, 27.45], [-11.14, 6.4, 25.84], [-13.02, 2.27, 25.85], [-12.58, 5.1, 50.8], [-14.47, 0.95, 50.77], [-16.72, 0.83, 49.18], [-15.12, 5.24, 48.19], [-15.13, 1.93, 47.22], [-13.53, 6.35, 46.24], [-15.76, 6.25, 44.66], [-14.51, 4.27, 44.6], [-15.02, 1.9, 41.42], [-13.76, 6.54, 41.36], [-15.99, 6.45, 39.78], [-14.4, 4.23, 38.8], [-14.4, 0.93, 37.82], [-12.8, 5.34, 36.84], [-15.04, 5.25, 35.27], [-16.97, 1.05, 35.2], [-14.29, 0.89, 32.03], [-13.03, 5.53, 31.97], [-15.27, 5.44, 30.39], [-16.86, 1.02, 29.41], [-13.67, 6.54, 28.44], [-15.27, 2.13, 27.46], [-14.34, 4.19, 25.86], [-16.18, 0.08, 25.85]], "relaxed_positions_A": [[-13.38, 1.1, 6.8], [-15.29, 0.0, 8.3], [-15.29, 2.21, 9.79], [-13.38, 1.1, 13.05], [-15.29, 0.0, 14.55], [-15.29, 2.21, 16.05], [-13.4, 1.12, 19.4], [-15.29, 6.62, 20.93], [-15.3, 2.21, 22.43], [-15.29, 4.42, 6.8], [-17.21, 3.31, 8.3], [-17.2, 5.52, 9.79], [-15.29, 4.42, 13.05], [-17.21, 3.31, 14.55], [-17.21, 5.52, 16.05], [-15.29, 4.42, 19.42], [-17.21, 3.3, 20.9], [-17.24, 5.51, 22.4], [-9.56, 1.1, 6.8], [-11.47, 0.0, 8.3], [-11.47, 2.21, 9.79], [-9.56, 1.1, 13.05], [-11.47, 6.62, 14.55], [-11.47, 2.21, 16.05], [-9.59, 1.12, 19.29], [-11.46, 0.02, 20.85], [-11.42, 2.23, 22.36], [-11.47, 4.42, 6.8], [-13.38, 3.31, 8.3], [-13.38, 5.52, 9.79], [-11.47, 4.42, 13.05], [-13.38, 3.31, 14.55], [-13.38, 5.52, 16.05], [-11.5, 4.43, 19.35], [-13.38, 3.32, 20.91], [-13.35, 5.54, 22.41], [-5.73, 1.1, 6.8], [-7.65, 0.0, 8.3], [-7.64, 2.21, 9.79], [-5.74, 1.1, 13.05], [-7.65, 0.0, 14.55], [-7.65, 2.21, 16.05], [-5.74, 1.1, 19.22], [-7.64, 0.01, 20.73], [-7.62, 2.22, 22.24], [-7.65, 4.42, 6.8], [-9.56, 3.31, 8.3], [-9.56, 5.52, 9.79], [-7.65, 4.42, 13.05], [-9.56, 3.31, 14.55], [-9.56, 5.52, 16.05], [-7.67, 4.42, 19.24], [-9.55, 3.33, 20.79], [-9.51, 5.54, 22.29], [-1.91, 1.1, 6.8], [-3.82, 0.0, 8.3], [-3.82, 2.21, 9.79], [-1.91, 1.1, 13.05], [-3.82, 0.0, 14.55], [-3.82, 2.21, 16.05], [-1.88, 1.09, 19.28], [-3.83, 6.61, 20.73], [-3.85, 2.19, 22.23], [-3.82, 4.42, 6.8], [-5.74, 3.31, 8.3], [-5.73, 5.52, 9.79], [-3.82, 4.42, 13.05], [-5.74, 3.31, 14.55], [-5.74, 5.52, 16.05], [-3.81, 4.4, 19.23], [-5.73, 3.32, 20.71], [-5.73, 5.51, 22.22], [-17.2, 1.1, 6.8], [-19.12, 0.0, 8.3], [-19.12, 2.21, 9.79], [-17.21, 1.1, 13.05], [0.0, 0.0, 14.55], [0.0, 2.21, 16.05], [-17.19, 1.1, 19.4], [-0.01, 6.61, 20.85], [-0.05, 2.19, 22.35], [-19.12, 4.42, 6.8], [-1.91, 3.31, 8.3], [-1.91, 5.52, 9.79], [0.0, 4.42, 13.05], [-1.91, 3.31, 14.55], [-1.91, 5.52, 16.05], [-19.08, 4.4, 19.34], [-1.92, 3.29, 20.77], [-1.96, 5.49, 22.28], [-15.77, 2.89, 50.79], [-17.66, 5.37, 50.75], [-0.79, 5.24, 49.17], [-18.31, 3.03, 48.17], [-18.31, 6.35, 47.21], [-16.71, 4.14, 46.22], [-18.95, 4.04, 44.64], [-17.7, 2.06, 44.58], [-18.2, 6.31, 41.41], [-16.94, 4.33, 41.35], [-0.06, 4.24, 39.77], [-17.58, 2.03, 38.79], [-17.58, 5.34, 37.81], [-15.99, 3.13, 36.83], [-18.22, 3.04, 35.25], [-1.04, 5.47, 35.19], [-17.48, 5.31, 32.02], [-16.22, 3.33, 31.96], [-18.45, 3.23, 30.38], [-0.92, 5.44, 29.41], [-16.86, 4.34, 28.42], [-18.44, 6.54, 27.45], [-17.51, 2.0, 25.85], [-0.27, 4.48, 25.83], [-18.96, 0.69, 50.79], [-1.72, 3.16, 50.75], [-3.98, 3.04, 49.17], [-2.37, 0.83, 48.17], [-2.38, 4.14, 47.21], [-0.78, 1.93, 46.22], [-3.02, 1.84, 44.64], [-1.76, 6.47, 44.58], [-2.27, 4.1, 41.41], [-1.01, 2.12, 41.35], [-3.24, 2.03, 39.77], [-1.65, 6.44, 38.79], [-1.65, 3.14, 37.81], [-0.05, 0.92, 36.83], [-2.29, 0.83, 35.25], [-4.22, 3.26, 35.19], [-1.55, 3.1, 32.02], [-0.28, 1.12, 31.96], [-2.52, 1.02, 30.38], [-4.11, 3.23, 29.41], [-0.92, 2.13, 28.42], [-2.52, 4.34, 27.45], [-1.58, 6.42, 25.86], [-3.44, 2.26, 25.88], [-6.21, 2.89, 50.79], [-8.1, 5.37, 50.75], [-10.35, 5.24, 49.17], [-8.75, 3.03, 48.17], [-8.75, 6.35, 47.21], [-7.15, 4.14, 46.22], [-9.39, 4.04, 44.64], [-8.14, 2.06, 44.58], [-8.64, 6.31, 41.41], [-7.38, 4.33, 41.35], [-9.62, 4.24, 39.77], [-8.02, 2.03, 38.79], [-8.03, 5.34, 37.81], [-6.43, 3.13, 36.83], [-8.66, 3.04, 35.25], [-10.6, 5.47, 35.19], [-7.92, 5.31, 32.02], [-6.66, 3.33, 31.96], [-8.89, 3.23, 30.38], [-10.49, 5.44, 29.41], [-7.3, 4.34, 28.42], [-8.9, 6.54, 27.45], [-7.98, 2.0, 25.89], [-9.84, 4.46, 25.85], [-3.02, 5.1, 50.79], [-4.91, 0.95, 50.75], [-7.16, 0.83, 49.17], [-5.56, 5.24, 48.17], [-5.57, 1.93, 47.21], [-3.97, 6.35, 46.22], [-6.2, 6.25, 44.64], [-4.95, 4.27, 44.58], [-5.46, 1.9, 41.41], [-4.2, 6.54, 41.35], [-6.43, 6.44, 39.77], [-4.83, 4.23, 38.79], [-4.84, 0.93, 37.81], [-3.24, 5.34, 36.83], [-5.48, 5.25, 35.25], [-7.41, 1.05, 35.19], [-4.73, 0.89, 32.02], [-3.47, 5.53, 31.96], [-5.71, 5.44, 30.38], [-7.3, 1.02, 29.41], [-4.12, 6.54, 28.42], [-5.71, 2.13, 27.45], [-4.77, 4.19, 25.83], [-6.65, 0.07, 25.83], [-9.4, 0.69, 50.79], [-11.28, 3.16, 50.75], [-13.53, 3.04, 49.17], [-11.93, 0.83, 48.17], [-11.94, 4.14, 47.21], [-10.34, 1.93, 46.22], [-12.57, 1.84, 44.64], [-11.32, 6.47, 44.58], [-11.83, 4.1, 41.41], [-10.57, 2.12, 41.35], [-12.8, 2.03, 39.77], [-11.21, 6.44, 38.79], [-11.21, 3.14, 37.81], [-9.61, 0.92, 36.83], [-11.85, 0.83, 35.25], [-13.78, 3.26, 35.19], [-11.1, 3.1, 32.02], [-9.84, 1.12, 31.96], [-12.08, 1.02, 30.38], [-13.67, 3.23, 29.41], [-10.49, 2.13, 28.42], [-12.08, 4.33, 27.45], [-11.15, 6.41, 25.84], [-13.02, 2.26, 25.85], [-12.58, 5.1, 50.79], [-14.47, 0.95, 50.75], [-16.72, 0.83, 49.17], [-15.12, 5.24, 48.17], [-15.12, 1.93, 47.21], [-13.53, 6.35, 46.22], [-15.76, 6.25, 44.64], [-14.51, 4.27, 44.58], [-15.02, 1.9, 41.41], [-13.76, 6.54, 41.35], [-15.99, 6.44, 39.77], [-14.39, 4.23, 38.79], [-14.4, 0.93, 37.81], [-12.8, 5.34, 36.83], [-15.04, 5.25, 35.25], [-16.97, 1.05, 35.19], [-14.29, 0.89, 32.02], [-13.03, 5.53, 31.96], [-15.26, 5.44, 30.38], [-16.86, 1.02, 29.41], [-13.67, 6.54, 28.42], [-15.27, 2.13, 27.46], [-14.35, 4.19, 25.85], [-16.18, 0.07, 25.85]], "largest_force_eV_per_A": 0.007}, "run_times": ["structure search with the learned potential PET-MAD and D3 (234 atoms): 337 s on 16 vCPUs (AMD EPYC).", "r²SCAN+rVV10 potentials and edges of a bulk crystal in our DFT code, 2 runs (3 to 8 atoms): 4 to 10 s each on 16 vCPUs (AMD EPYC).", "HSE06 band edges of a bulk crystal in our DFT code, 2 runs (3 to 8 atoms): 5 to 9 s each on 16 vCPUs (AMD EPYC).", "r²SCAN+rVV10 relaxation of a slab in our DFT code (234 atoms): 604 s on 60 vCPUs (Intel Xeon).", "r²SCAN+rVV10 single point of a slab in our DFT code (234 atoms): 233 s on 60 vCPUs (AMD EPYC).", "r²SCAN+rVV10 relaxation of a slab in our DFT code, 2 runs (90 to 144 atoms): 55 to 345 s each on 16 vCPUs (AMD EPYC).", "r²SCAN+rVV10 single point of a slab in our DFT code, 2 runs (90 to 144 atoms): 45 to 738 s each on 16 vCPUs (AMD EPYC, Intel Xeon)."]}